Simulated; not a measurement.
{"film": "amorphous In–Zn oxide (In:Zn = 5:1)", "defect": "an added O₂ molecule", "series": "O₂ molecules in amorphous In–Zn oxide (In:Zn = 5:1), from site to site", "method": "Plane-wave PAW DFT in our DFT code, at the one k-point (¼, ¼, ¼) and at the film's own fixed lattice. r²SCAN found the structures, with the middle of a smooth cutoff at 330 eV in the searches and then at 540 eV. HSE06, DD-PBE0 and HISS are single points at those structures, at 510 eV. DD-PBE0 has 1/ε∞ = 0.244 of exact exchange, by the film's calculated ε∞, and HISS is a double range-separated hybrid. An even number of electrons was relaxed without spin, and then tested for a lower magnetic state in r²SCAN, but not in the hybrids. \"HSE06, relaxed\" is no single point, but has each structure converged again in HSE06. At each charge DFT relaxed starting structures about the site. Where a first round of those gave a form of the wanted sort, with an even number of electrons, a learned potential proposed more. The lowest form of that sort was taken, which needn't be the lowest in the cell. Where hops were searched, it then settled, step by step, into any lower minimum that it reaches with its charge kept, either over less than 0.2 eV or, if that minimum is no hop away, by a way no higher than its lowest hop. The film wasn't annealed about it. The two added O stay bonded: as a molecule at 0, a superoxide at −1 and a peroxide at −2. Unlike other even forms, the molecule was relaxed with spin, as a triplet, and has to keep at least 1.4 of its spin of 2 on its own atoms. Two separate added O may lie lower, and so may the charge −4, as two oxide ions. The first starts lay within about 3.5 Å of the chosen O, and were followed wherever they relaxed to. No dispersion correction was added, which would lower a molecule's energy in the film. Its turning and rattling are treated as harmonic vibrations, which is crude in a wide void. A hop moves the defect by over 1.5 Å, or changes which anions are bonded to each other. It keeps its charge all the way, and in r²SCAN has a barrier back of at least 0.15 eV. Ways on which the charge leaves for a band weren't aimed at, and don't count. A hop may only cross the void that it's in, and leaving that can take several times as much, so the lowest doesn't show how mobile it is. It starts beside its cell's widest void, so the barriers to leaving that are probably higher than those between narrower places. Only the triplet's moves to other voids were aimed at, and at most sites only to those in which the molecule has at least 1.6 of its spin. That shuts out narrow voids, and any where it shares its spin with the film's O. A way counts if it keeps 1.4 at every minimum, though it may have less at a saddle. Splitting, or bonding to the film's O as a singlet, may be easier. A hop's barrier is r²SCAN's highest saddle over the start, with no zero-point energy or correction for images. Where it has several, those within 0.1 eV of that one were tested too, and some lower ones, as where its prefactor is large. Its rate adds the waiting time over any of them that lengthens the wait by a quarter or more in some method. An untested one may still be the slowest. A rate is along that one way, and counts no time in any minimum but the start. A hop's end may fall further. A single hop may be undone, so these aren't the activation energies of diffusion. Climbing-image nudged elastic bands (NEBs) ran towards the likeliest neighbouring minima. A saddle was sought at each hump, and any that converged was relaxed down both sides, until saddles, or NEBs with no hump, joined the two ends, or a few rounds had run. The lowest hops found are given, with each sort of end in turn. Rates are from harmonic transition-state theory with quantum modes and no thermal expansion, times Skodje and Truhlar's tunnelling factor for a parabolic barrier. A prefactor is one saddle's rate divided by exp(−barrier/kT), so it includes the zero-point energy, which the barrier leaves out. Every method's rate has r²SCAN's prefactor, in which any other mode within 15 cm⁻¹ of zero counts as 15. The modes are the whole cell's, at the lower cutoff. Structures and charges are r²SCAN's. A way that was still unjoined after a few rounds of NEBs was dropped, unless those put it under every joined hop, in which case more were run. In, Ga and Zn count as bonded to O, F or N within 2.65, 2.35 and 2.5 Å, and to Cl within 0.35 more. Two anions are bonded within 2.1 Å, or 2.3 with Cl. A metal's count of O leaves out an added O₂. Its bond to O is broken or made if it passes that length by 0.15 Å on both sides.", "film's_making": "The film is modelled by 7 cubic, periodic and stoichiometric cells of 174 atoms, with no surface and no hydrogen of their own. A learned potential cooled each from a melt, at 30 K/ps from 1,900 to 700 K, at no pressure. Most compositions were cooled more slowly, but those like this one then tend to crystallise. 1 more of this film's cells was dropped for beginning to crystallise. r²SCAN relaxed the cells to zero pressure, though a cube keeps a shear stress of about 1 GPa, and aged them: it put a vacancy (neutral, and +2) or a proton at each O, or a hydride beside each metal atom, relaxed, undid that and relaxed again, and kept any form that was over 0.04 eV lower with no O–O or metal–metal bond. A wider search can still find lower ones. A sputtered or ALD film isn't made so, and its structure may differ.", "known_errors": "At 14 sites of seven such defects in two compositions, r²SCAN's search was repeated with about twice the starts and paths. Two, of F and Cl in an O's place, found lower starts and hadn't ended. Of the others' 14 lowest barriers, eight stayed within 0.05 eV, and six fell, by 3 to 23%, so a lower hop is often missed. Converged again in cells four times as large, in r²SCAN at the lower cutoff, 13 barriers moved by 0.06 eV (root mean square; 4% of their mean), and one of them by about 20%. Another, which moves 26 atoms, didn't converge there. At the same structures, 94 r²SCAN barriers, none of them O₂'s, differed in VASP by 0.05 eV (root mean square; 4% of their mean), and the oxide ion's by 9%. Against the RPA at the same structures, 131 barriers of F, Cl, N₂ and the oxide ion differed by 8% in r²SCAN, 4% in HSE06, 5% in DD-PBE0 and 14% in HISS (root mean squares, over their mean of 1.3 eV). These defects' prefactors weren't tested, and nor was the harmonic approximation.", "lab_check": "We know of no measured barrier or rate that is surely this defect's, so these values are unchecked.", "cell": {"atoms": "In60 Zn12 O102", "side_Å": 13.24, "film's_density_g/cm³": 6.63}, "site": "cell 6, site 87, an O that was chosen beside its cell's widest void", "charges": [{"charge": "0", "start": {"it_is": "a triplet O₂ molecule", "bonds": ["O–O at 1.224 Å"], "its_anions": [{"atom": "O", "its_metals_(and_how_many_O_each_has)": "In at 2.65 Å (5 O)", "Bader_charge_e": -0.13, "spin": 0.83}, {"atom": "O", "its_metals_(and_how_many_O_each_has)": "In at 2.54 Å (5 O)", "Bader_charge_e": -0.11, "spin": 0.84}]}, "other_charges'_lowest_forms,_with_electrons_at_the_conduction_edge": {"−1": {"away_Å": 0.4, "over_this_start,_with_that_move_but_no_barrier_eV": {"r²SCAN": -0.5, "HSE06": -0.75, "DD-PBE0": -1.04, "HISS": -1.3, "HSE06, relaxed": -0.75}}, "−2": {"away_Å": 0.5, "over_this_start,_with_that_move_but_no_barrier_eV": {"r²SCAN": -0.07, "HSE06": -0.41, "DD-PBE0": -0.98, "HISS": -1.36, "HSE06, relaxed": -0.46}}}, "search": "12 relaxations at neighbouring places, 5 NEBs and 0 saddles, some of which may be the same", "hops": "None with a converged saddle, and its charge and spin kept all the way, was found within about 3.5 eV, which doesn't show that there is none.", "notes": ["In r²SCAN, HSE06, DD-PBE0, HISS and relaxed HSE06, another charge's lowest form lies under this one, so it may sooner change its charge in a film that has free electrons. Doing so in place may take more."]}], "note_on_the_runs": "A run of rough relaxations has up to four, with the time of all and the steps of the longest.", "run_times": ["rough r²SCAN relaxations of a search, in our DFT code, 3 runs (176 atoms): 1,764 to 2,527 s each on 8 vCPUs (AMD EPYC 9755, Intel Xeon).", "rough r²SCAN bands, with their saddles and descents, in our DFT code, 5 runs (176 atoms): 587 to 15,396 s each on 8 vCPUs (AMD EPYC, AMD EPYC 9755, Intel Xeon)."]}